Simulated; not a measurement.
{"series": "Ordered monolayers: R = 11-hydroxyundecyl; bare Ni(111); 5.50 molecules per nm²", "what_changes": "the head", "about": "These values are gathered from the members' own records, and the series may have further members that aren't given here. A pair of members is compared in the methods that have both. The methods disagree on it if two put it in opposite orders, each by more than any stated margin, and it's otherwise too close to tell if one is within that margin. Signs are counted likewise. A percentage is null where the mean size is within the margin. Agreement between methods doesn't show that they're right.", "quantities": [{"quantity": "the energy of the equation, per molecule, in eV", "methods_and_checks": ["Plane-wave PAW DFT in VASP 6.6.1, at 0 K with no vibrations. rev-vdW-DF2 relaxed the structures, and r²SCAN+rVV10, optB88-vdW and BEEF-vdW are single points on those. These calculations missed our marks against measured monolayers, as their changes of work function are off by 69 to 87%, mostly too negative, and their energies are unchecked. A second, harder search of 55 random layers found a packing over 0.1 eV lower for 3 of them, by up to 0.3 eV (16%). It moved their changes of work function, which depend strongly on the packing, by about 0.14 eV (12%) on average, and by up to 1.6 eV."], "members": [{"member": "R–COOH → RCOO* + ½ H₂", "rev-vdW-DF2": -1.76, "r²SCAN+rVV10": -2.13, "optB88-vdW": -2.3, "BEEF-vdW": -1.18}, {"member": "R–SH → RS* + ½ H₂", "rev-vdW-DF2": -2.61, "r²SCAN+rVV10": -2.78, "optB88-vdW": -2.97, "BEEF-vdW": -1.9}], "agreement": {"margin": 0.1, "all methods": {"on_each_member's_sign": {"agree": 2, "disagree": 0}, "on_each_pair's_order": {"agree": 1, "disagree": 0}}, "r²SCAN+rVV10 against rev-vdW-DF2": {"on_each_member's_sign": {"agree": 2, "disagree": 0}, "on_each_pair's_order": {"agree": 1, "disagree": 0}, "mean_difference": -0.27, "mean_absolute_difference_as_percent_of_the_mean_size": 12.4, "mean_absolute_difference_in_changes_between_members_as_percent_of_their_mean_size": 23.5}, "optB88-vdW against rev-vdW-DF2": {"on_each_member's_sign": {"agree": 2, "disagree": 0}, "on_each_pair's_order": {"agree": 1, "disagree": 0}, "mean_difference": -0.45, "mean_absolute_difference_as_percent_of_the_mean_size": 20.6, "mean_absolute_difference_in_changes_between_members_as_percent_of_their_mean_size": 21.2}, "BEEF-vdW against rev-vdW-DF2": {"on_each_member's_sign": {"agree": 2, "disagree": 0}, "on_each_pair's_order": {"agree": 1, "disagree": 0}, "mean_difference": 0.645, "mean_absolute_difference_as_percent_of_the_mean_size": 29.5, "mean_absolute_difference_in_changes_between_members_as_percent_of_their_mean_size": 15.3}}}, {"quantity": "the change of work function, in eV", "methods_and_checks": ["Plane-wave PAW DFT in VASP 6.6.1, at 0 K with no vibrations. rev-vdW-DF2 relaxed the structures, and r²SCAN+rVV10, optB88-vdW and BEEF-vdW are single points on those. These calculations missed our marks against measured monolayers, as their changes of work function are off by 69 to 87%, mostly too negative, and their energies are unchecked. A second, harder search of 55 random layers found a packing over 0.1 eV lower for 3 of them, by up to 0.3 eV (16%). It moved their changes of work function, which depend strongly on the packing, by about 0.14 eV (12%) on average, and by up to 1.6 eV."], "members": [{"member": "R–COOH → RCOO* + ½ H₂", "rev-vdW-DF2": -1.7, "r²SCAN+rVV10": -1.56, "optB88-vdW": -1.63, "BEEF-vdW": -1.46}, {"member": "R–SH → RS* + ½ H₂", "rev-vdW-DF2": -2.03, "r²SCAN+rVV10": -1.87, "optB88-vdW": -1.96, "BEEF-vdW": -1.79}], "agreement": {"margin": 0.3, "all methods": {"on_each_member's_sign": {"agree": 2, "disagree": 0}, "on_each_pair's_order": {"agree": 1, "disagree": 0}}, "r²SCAN+rVV10 against rev-vdW-DF2": {"on_each_member's_sign": {"agree": 2, "disagree": 0}, "on_each_pair's_order": {"agree": 1, "disagree": 0}, "mean_difference": 0.15, "mean_absolute_difference_as_percent_of_the_mean_size": 8.0, "mean_absolute_difference_in_changes_between_members_as_percent_of_their_mean_size": 6.1}, "optB88-vdW against rev-vdW-DF2": {"on_each_member's_sign": {"agree": 2, "disagree": 0}, "on_each_pair's_order": {"agree": 1, "disagree": 0}, "mean_difference": 0.07, "mean_absolute_difference_as_percent_of_the_mean_size": 3.8, "mean_absolute_difference_in_changes_between_members_as_percent_of_their_mean_size": 0.0}, "BEEF-vdW against rev-vdW-DF2": {"on_each_member's_sign": {"agree": 2, "disagree": 0}, "on_each_pair's_order": {"agree": 1, "disagree": 0}, "mean_difference": 0.24, "mean_absolute_difference_as_percent_of_the_mean_size": 12.9, "mean_absolute_difference_in_changes_between_members_as_percent_of_their_mean_size": 0.0}}}]}